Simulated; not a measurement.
{"property": "local vibrational modes of a defect", "host": "α-quartz SiO₂", "formula": "SiO2", "defect": "F on a site of O paired with a vacancy of Si", "symbol": "F_O–v_Si", "charge": "+1", "space_group_of_the_host": "P3_221", "series": ["Local modes of F on a site of O paired with another defect, in α-quartz SiO₂", "Local modes of F_O–v_Si in α-quartz SiO₂, by charge", "Local modes of F_O–v_Si(+1) across hosts"], "method": "Every value is calculated by DFT, and not measured, in the plane-wave PAW program VASP 6.6.1, and is in the meta-GGA r²SCAN unless it's under another method's name. The cell has 144 sites, on the lattice of r²SCAN in our DFT code, with one mean-value k-point, a cutoff of 500 eV and the PAW files F_GW_new, O_GW_new and Si. Its charge has a uniform background, and its forces no correction for that. Each run began with a rough one in PBEsol, from neutral atoms, whose mismatch in charge can set off a BRMIX warning there. The form and spin that it starts from were the lowest at this charge in HSE06, in a search of many sites, shapes and spins in our DFT code, on an earlier build, in which this charge is stable for some Fermi levels. That leaves out states whose carrier spreads into the host's bands. Such a search misses a lower form in about 4% of cases. r²SCAN relaxed that start, and moved each light atom (F#2 and O#1) by ±0.02 Å along three axes. The other force constants began as the perfect supercell's in r²SCAN, with guessed springs for new bonds. Those that a local mode needs were then calculated, by further moves along it, until at least 95% of it lay along calculated moves. That analysis is by our own code. To compare methods, r²SCAN, the screened hybrid HSE06 and the GGAs PBEsol and RPBE were each set to relax the defect in a cell of 72 sites with one k-point, and to move it there along the highest of those modes, up to three (only the highest of a degenerate set), allowing for a small change in their shape. All keep that one lattice. Each method's own would change its values. There is no dispersion term, spin–orbit coupling, temperature or zero-point expansion of the lattice.", "lab_check": "For modes of heavier atoms, r²SCAN passed a check against 45 measured lines in semiconductors, with none in an oxide. It found no mode for one. Its harmonic values of the rest were 2.0% off on average and 9% at worst, and its changes between defects in one host were 8% off, with the right sign in 269 of the 270 that were over 3%. HSE06 was about 2% off, and PBEsol and RPBE 3 to 4% too low. Over both H and heavier atoms, 45 isotope shifts were 4.6% off. Most of the measured lines were read in abstracts, reviews and tables, and no mode in a gap of the host's bands was among them.", "known_error": "Most defects' modes in such crystals differ by under 3% between this cell and a smaller one. But among those for which the smaller was given up, as here, they differed by up to 15%, and no cell larger than this one was tried. Harder PAW files at 950 eV changed 115 defects' modes by 0.5% on average and 7% at most. Moving every atom changed three defects' by at most 0.2%. A mode near a band's edge can count as local in one cell and not in another, and one can be missed if it's weakly localised, above all in a gap, or if it lies mostly on a displaced neighbour. Under 1,000 cm⁻¹ HSE06's values, which come from its forces, are now and then rough. ", "definitions": "A local mode here lies outside the perfect crystal's phonon bands (over 1% above their top, or in a gap and 2.5% clear of them), and has at least 30% of its kinetic energy on the light atoms and their neighbours. The defect's other atoms may have modes of their own, which are given apart, and only where they were calculated and lie over 2% above the bands. The point group is that of the atoms within about 3 Å of the defect, to 0.05 Å. Modes that it makes degenerate are given as one, at their mean, since the cell's shape and its k-points can split them, and can lower the point group too. Wavenumbers are harmonic unless they're called anharmonic, and are for each element's commonest isotope. Whether a mode shows in infrared absorption or Raman scattering isn't calculated. A light atom's force constants and own wavenumbers are with every other atom held, along its three principal axes, and aren't lines of a spectrum. Its quartiles are those of the wavenumbers among which its kinetic energy along that axis is shared once all atoms move. Inside the host's bands these are rough, since they rest mostly on the perfect crystal's force constants, and are no sharp lines. A small v is a vacancy.", "notes": ["The partly guessed force constants suggest a further mode above the host's bands, on the defect's other atoms, and higher than the local modes. It wasn't calculated, and may be false.", "A smaller cell, of 72 sites, was tried first and given up. A light atom's bond came out 3.3% off the search's."], "structure_in_r²SCAN": {"shape": "One O lies between the sites, with 2 O at 1.42 to 1.49 Å. One Si lies between the sites, with 4 O at 1.58 to 1.82 Å. One F lies on a 2-fold site of O, with 1 Si at 1.57 Å. A 4-fold site of Si is empty, 1.34 Å from the O, 4.42 Å from the Si and 1.81 Å from the F. A 2-fold site of O is empty, 2.25 Å from the O, 3.00 Å from the Si and 2.69 Å from the F. A 4-fold site of Si is empty, 3.81 Å from the O, 1.39 Å from the Si and 3.48 Å from the F.", "point_group": "C1", "atoms_Å": {"O#1": "0.000 0.000 0.000", "F#2": "1.534 0.558 2.123", "O#3": "0.219 1.278 -0.577", "Si#4": "2.007 -0.875 2.560", "Si#5": "-0.243 -1.155 -1.187", "Si#6": "-0.545 4.441 3.428", "O#7": "1.689 1.492 -0.583"}, "largest_force_left_eV/Å": 0.007}, "electrons_in_r²SCAN": {"net_spin_μB": 0, "least_gap_within_one_spin_at_the_k_point_eV": 4.1, "energies_of_other_net_spins_above_it_unrelaxed_with_72_sites_and_one_k_point_eV": {"2 μB": 2.64}}, "top_of_the_host's_phonon_bands_in_r²SCAN": "1226 cm⁻¹, from the force constants of a perfect cell of 144 sites. Those lack the long-range field of the longest longitudinal optical waves, which may lie higher, or in a gap. Without that field a gap among the optical bands can also close, and a mode in it then isn't listed.", "local_modes": [{"r²SCAN_wavenumber_cm⁻¹": 970, "degeneracy": 1, "lies": "in the gap between the host's phonon bands, from 861 to 1062 cm⁻¹", "motion": "O#1 moves to and fro between O#3 and Si#5, lengthening one distance as it shortens the other: an asymmetric stretch.", "shares_of_its_kinetic_energy": {"O#1": 0.38, "O#3": 0.29, "O#7": 0.18, "Si#5": 0.04}, "moves_for_a_longest_of_1": {"O#1": "-0.13 -0.99 -0.01", "F#2": "0.06 -0.18 0.07", "O#3": "-0.39 0.72 -0.33", "Si#4": "-0.05 0.14 -0.06", "Si#5": "0.04 0.17 0.19", "O#7": "0.59 0.35 -0.10"}, "changes_of_bonds_with_those_moves": {"F#2–Si#4": -0.36, "O#1–O#3": 1.63, "O#1–Si#5": -0.96}, "direction_of_O#1's_move": "90° from the c axis", "isotopes_in_r²SCAN": [{"change": "¹⁸O in place of ¹⁶O at O#1", "wavenumber_cm⁻¹": 949, "shift_cm⁻¹": -21.7}], "by_method_with_72_sites_and_one_k_point_cm⁻¹": {"r²SCAN": 916, "HSE06": 980, "PBEsol": 900, "RPBE": 879}, "methods'_range_as_%_of_their_mean": 10.9}, {"r²SCAN_wavenumber_cm⁻¹": 956, "degeneracy": 1, "lies": "in the gap between the host's phonon bands, from 861 to 1062 cm⁻¹", "motion": "It mainly stretches Si#4–F#2.", "shares_of_its_kinetic_energy": {"F#2": 0.46, "Si#4": 0.42, "O#3": 0.02}, "moves_for_a_longest_of_1": {"O#1": "0.00 -0.19 0.06", "F#2": "-0.31 0.91 -0.29", "O#3": "-0.11 0.20 -0.09", "Si#4": "0.24 -0.71 0.24", "O#7": "0.13 0.00 0.02"}, "changes_of_bonds_with_those_moves": {"F#2–Si#4": 1.78, "O#1–O#3": 0.4, "O#1–Si#5": -0.11}, "direction_of_F#2's_move": "73° from the c axis", "isotopes_in_r²SCAN": [{"change": "³⁰Si in place of ²⁸Si at Si#4", "wavenumber_cm⁻¹": 942, "shift_cm⁻¹": -13.7}], "by_method_with_72_sites_and_one_k_point_cm⁻¹": {"r²SCAN": 957, "HSE06": 968, "PBEsol": 937, "RPBE": 919}, "methods'_range_as_%_of_their_mean": 5.1}], "light_atoms_in_r²SCAN": [{"atom": "F#2", "neighbours_Å": {"Si#4": 1.571}, "principal_axes": [{"axis": "-0.31 0.90 -0.31", "force_constant_eV/Å²": 37.4, "own_wavenumber_cm⁻¹": 732, "quartiles_cm⁻¹": [320, 740, 960]}, {"axis": "0.50 0.43 0.75", "force_constant_eV/Å²": 4.13, "own_wavenumber_cm⁻¹": 243, "quartiles_cm⁻¹": [180, 220, 270]}, {"axis": "0.81 0.08 -0.58", "force_constant_eV/Å²": 3.34, "own_wavenumber_cm⁻¹": 219, "quartiles_cm⁻¹": [100, 160, 250]}]}, {"atom": "O#1", "neighbours_Å": {"O#3": 1.419, "Si#5": 1.674}, "angle_between_them_°": 111, "principal_axes": [{"axis": "0.24 0.93 0.29", "force_constant_eV/Å²": 33.3, "own_wavenumber_cm⁻¹": 752, "quartiles_cm⁻¹": [430, 800, 970]}, {"axis": "0.00 0.30 -0.95", "force_constant_eV/Å²": 19.8, "own_wavenumber_cm⁻¹": 580, "quartiles_cm⁻¹": [310, 450, 800]}, {"axis": "0.97 -0.23 -0.07", "force_constant_eV/Å²": 7.2, "own_wavenumber_cm⁻¹": 350, "quartiles_cm⁻¹": [160, 300, 410]}]}], "bonds_by_method_with_72_sites_and_one_k_point_Å": {"F#2–Si#4": {"r²SCAN": 1.57, "HSE06": 1.567, "PBEsol": 1.579, "RPBE": 1.589}, "O#1–O#3": {"r²SCAN": 1.46, "HSE06": 1.43, "PBEsol": 1.453, "RPBE": 1.464}}, "host_crystal": {"primitive_cell_Å": ["4.9192 0.0000 0.0000", "-2.4596 4.2602 0.0000", "0.0000 0.0000 5.4160"], "supercell_matrices": {"144 sites": [[-2, 1, 0], [-2, -3, 0], [2, 1, 2]], "72 sites": [[-1, -2, -1], [1, 2, -1], [2, 0, -1]]}}, "run_times": ["r²SCAN relaxation, force constants and local modes, in VASP, in the small cell (71 atoms): 3,359 s on 16 vCPUs (Intel Xeon).", "r²SCAN relaxation, force constants and local modes, in VASP, in the main cell (143 atoms): 6,871 s on 32 vCPUs (AMD EPYC).", "r²SCAN relaxation and displacements, in VASP, in the small cell (71 atoms): 1,716 s on 16 vCPUs (AMD EPYC).", "HSE06 relaxation and displacements, in VASP, in the small cell (71 atoms): 3,347 s on 16 vCPUs (AMD EPYC).", "PBEsol relaxation and displacements, in VASP, in the small cell (71 atoms): 536 s on 16 vCPUs (AMD EPYC).", "RPBE relaxation and displacements, in VASP, in the small cell (71 atoms): 368 s on 16 vCPUs (AMD EPYC).", "r²SCAN single point at another spin, in VASP, in the small cell (71 atoms): 135 s on 16 vCPUs (AMD EPYC)."]}